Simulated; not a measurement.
{"material": "P-3m1 TiS₂(0001) on P4₂/mnm MgF₂(110)", "family": "junctions of semiconductors and insulators", "design": {"substrate": "MgF2", "film": "TiS2", "fit": 1}, "method": "One abrupt interface between two stoichiometric slabs in vacuum, at 0 K, with the film strained to the substrate. Indices are on the axes of each space group's standard setting. Each crystal was relaxed beforehand in r²SCAN+rVV10 in VASP. The learned potential PET-MAD ranked its faces and endings, and with D3 chose the arrangement, and but for magnetic metals and some other magnets set the film's thinning and inner displacements and each slab's far face, which DFT holds as they are. r²SCAN+rVV10 in our DFT code (PAW, 480 eV, dipole correction) relaxed up to 6 Å on each side of the interface, and the same atoms of each slab alone, for up to three pairs of endings. The values are those of the pair with the highest work of separation less the cost of its two cuts, which is the potential's less what the bare slabs gain in DFT. Band edges are those of the unstrained bulk crystals in HSE06, plus any spin–orbit shift from r²SCAN in VASP, lined up by the atoms' potentials in each slab's middle, and followed to the interface along any field there.", "check_against_measurements": {"summary": "The valence offsets were compared with published measurements on 103 pairs, whatever face was measured, and the conduction offsets on 40, many of them derived from measured gaps. They were 0.91 and 0.93 eV off (root mean square). Half of the valence offsets were within 0.38 eV, but 19 missed by over 1 eV, and the worst by 3.9 eV. Sorted afterwards, those with a face that is said to be made neutral by a partly filled plane, or with a warning of a field, did no better than predicting no change, and those with a gap of over 6 eV were about 1.2 eV off. The work and the dipole are unchecked. About a fifth of the library was added after this comparison: most of its magnets, ordered alloys and semimetals, every crystal of over 24 atoms, and those with Pr, Nd or a noble gas.", "properties": {"valence offset": {"bar": "missed, with a mean error in a change of 0.92 eV, against a bar of 0.35 and 1.76 for predicting no change", "least_change_taken_as_resolved": "0.95 eV"}, "conduction offset": {"bar": "missed, with a mean error in a change of 0.70 eV, against a bar of 0.35 and 1.42 for predicting no change", "least_change_taken_as_resolved": "0.95 eV"}}}, "warnings": ["Nothing tests how far the two crystals would react in time, or whether this interface could be grown. Other faces, endings or oxygen contents can give very different values."], "substrate": {"formula": "MgF2", "space_group": "P4_2/mnm", "lattice_lengths_A": [4.586, 4.586, 3.027], "face": "(110)", "cells_in_the_ending": 1, "outer_planes_before_relaxing": "F, Mg₂F₂ at 1.3 Å, F at 2.6 Å", "on_the_relaxed_bare_face": "each element's outermost atom lies at a depth of 0.0 Å for F and 1.1 Å for Mg", "hse06_gap_eV": 9.63, "r2scan_rvv10_gap_without_spin_orbit_coupling_eV": 8.14, "spin_orbit_coupling_included": false, "bare_ionisation_energy_eV": 11.38, "bare_electron_affinity_eV": 1.74}, "film": {"formula": "TiS2", "space_group": "P-3m1", "lattice_lengths_A": [3.412, 3.412, 5.724], "face": "(0001)", "cells_in_the_ending": 1, "outer_planes_before_relaxing": "S, Ti at 1.4 Å, S at 2.8 Å", "on_the_relaxed_bare_face": "each element's outermost atom lies at a depth of 0.0 Å for S and 1.4 Å for Ti", "note": "The lattice lengths are the unstrained crystal's, and the bare levels the strained film's.", "hse06_gap_eV": 0.61, "r2scan_rvv10_gap_without_spin_orbit_coupling_eV": 0.12, "spin_orbit_coupling_included": false, "bare_ionisation_energy_eV": 6.21, "bare_electron_affinity_eV": 5.59}, "fit": "4 cells of TiS₂(0001) on 2 of MgF₂(110), with [1-100] along [001], in 39.3 Å² and 120 atoms; the film is strained by +2.4% and −5.0% in the plane and +1.3% along its normal", "values": {"valence_offset_eV": 5.11, "conduction_offset_eV": -3.91, "work_of_separation_J_per_m2": 0.25, "shortest_distance_across_A": 2.98, "interface_dipole_eV": -0.05, "alignment": "straddling (type I), with the lower conduction edge in TiS₂ and the higher valence edge in TiS₂"}, "standard_errors": {}, "definitions": {"valence_offset_eV": "The film's valence edge less the substrate's.", "conduction_offset_eV": "The film's conduction edge less the substrate's.", "work_of_separation_J_per_m2": "The energy to part the interface into two relaxed slabs, with the film still strained.", "shortest_distance_across_A": "The shortest distance between an atom of the substrate and one of the film.", "interface_dipole_eV": "How far joining raises the film's levels against the substrate's, from where a common vacuum level puts them."}, "search": ["the learned potential PET-MAD, with D3's dispersion, relaxed 32 placings, and has a work of separation of 0.30 J/m² for this one", "MgF₂ ends, before relaxing and in one cell of its face, in F, Mg₂F₂ at 1.3 Å, F at 2.6 Å", "TiS₂ ends, before relaxing and in one cell of its face, in S, Ti at 1.4 Å, S at 2.8 Å"], "other_endings": [], "bonding": "shortest distance across 2.98 Å (S–F, the film's atom first); contacts within 1.17 times their covalent radii and 0.7 Å of both atoms' shortest: none", "structure": {"cell_A": [[6.053, 0.0, 0.0], [0.0, 6.486, 0.0], [0.0, 0.0, 56.0]], "symbols": "F Mg Mg F F F F Mg Mg F F F F Mg Mg F F F F Mg Mg F F F F Mg Mg F F F F Mg Mg F F F F Mg Mg F F F F Mg Mg F F F F Mg Mg F F F F Mg Mg F F F F Mg Mg F F F F Mg Mg F F F S Ti S S Ti S S Ti S S Ti S S Ti S S Ti S S Ti S S Ti S S Ti S S Ti S S Ti S S Ti S S Ti S S Ti S S Ti S S Ti S", "substrate_atoms": 72, "positions_from_the_learned_potential_A": [[6.05, 0.01, 7.24], [0.0, 3.24, 8.65], [1.51, 0.0, 8.4], [1.52, 2.02, 8.44], [1.52, 4.47, 8.43], [6.05, 6.48, 9.8], [6.05, 3.25, 10.56], [0.0, 0.0, 11.77], [1.51, 3.24, 11.85], [1.51, 5.2, 11.81], [1.51, 1.29, 11.81], [0.0, 3.24, 13.11], [0.0, 0.0, 13.79], [0.0, 3.24, 15.07], [1.51, 0.0, 15.07], [1.51, 1.96, 15.07], [1.51, 4.52, 15.07], [0.0, 0.0, 16.35], [0.0, 3.24, 17.03], [0.0, 0.0, 18.31], [1.51, 3.24, 18.31], [1.51, 5.21, 18.31], [1.51, 1.28, 18.31], [0.0, 3.24, 19.59], [0.0, 0.0, 20.28], [0.0, 3.24, 21.59], [1.51, 6.48, 21.53], [1.51, 1.95, 21.57], [1.51, 4.53, 21.57], [6.05, 6.49, 22.84], [0.0, 3.25, 23.56], [0.0, 0.01, 24.76], [1.51, 3.24, 24.94], [1.51, 5.26, 24.95], [1.52, 1.23, 24.92], [6.05, 3.21, 26.09], [3.02, 0.01, 7.24], [3.03, 3.24, 8.65], [4.54, 0.0, 8.4], [4.54, 2.02, 8.44], [4.54, 4.47, 8.43], [3.02, 6.48, 9.8], [3.03, 3.25, 10.56], [3.03, 0.0, 11.77], [4.54, 3.24, 11.85], [4.54, 5.2, 11.81], [4.54, 1.29, 11.81], [3.03, 3.24, 13.11], [3.03, 0.0, 13.79], [3.03, 3.24, 15.07], [4.54, 0.0, 15.07], [4.54, 1.96, 15.07], [4.54, 4.52, 15.07], [3.03, 0.0, 16.35], [3.03, 3.24, 17.03], [3.03, 0.0, 18.31], [4.54, 3.24, 18.31], [4.54, 5.21, 18.31], [4.54, 1.28, 18.31], [3.03, 3.24, 19.59], [3.03, 0.0, 20.28], [3.03, 3.24, 21.59], [4.54, 6.48, 21.53], [4.54, 1.95, 21.57], [4.54, 4.53, 21.57], [3.03, 6.48, 22.84], [3.03, 3.25, 23.55], [3.03, 6.47, 24.76], [4.54, 3.24, 24.94], [4.55, 5.26, 24.93], [4.53, 1.23, 24.94], [3.03, 3.26, 26.09], [3.71, 4.02, 48.76], [2.67, 2.39, 47.33], [4.67, 2.4, 45.9], [3.61, 4.03, 42.97], [2.58, 2.41, 41.54], [4.58, 2.41, 40.12], [3.61, 4.03, 37.17], [2.58, 2.41, 35.74], [4.58, 2.41, 34.32], [3.5, 4.04, 31.38], [2.48, 2.4, 29.96], [4.46, 2.41, 28.56], [3.71, 0.78, 48.76], [2.67, 5.64, 47.33], [4.67, 5.64, 45.9], [3.61, 0.78, 42.97], [2.58, 5.65, 41.54], [4.58, 5.65, 40.12], [3.61, 0.78, 37.17], [2.58, 5.65, 35.74], [4.58, 5.65, 34.32], [3.5, 0.78, 31.38], [2.47, 5.64, 29.95], [4.46, 5.65, 28.51], [0.68, 5.64, 48.76], [5.7, 4.02, 47.33], [1.64, 4.02, 45.9], [0.58, 5.65, 42.97], [5.61, 4.03, 41.54], [1.55, 4.03, 40.12], [0.58, 5.65, 37.17], [5.61, 4.03, 35.74], [1.55, 4.03, 34.32], [0.48, 5.66, 31.38], [5.51, 4.03, 29.97], [1.43, 4.03, 28.56], [0.68, 2.4, 48.76], [5.7, 0.77, 47.33], [1.64, 0.78, 45.9], [0.58, 2.41, 42.97], [5.61, 0.78, 41.54], [1.55, 0.78, 40.12], [0.58, 2.41, 37.17], [5.61, 0.78, 35.74], [1.55, 0.78, 34.32], [0.47, 2.4, 31.38], [5.49, 0.79, 29.95], [1.43, 0.79, 28.51]], "relaxed_positions_A": [[6.05, 0.01, 7.24], [0.0, 3.24, 8.65], [1.51, 0.0, 8.4], [1.52, 2.02, 8.44], [1.52, 4.47, 8.43], [6.05, 6.48, 9.8], [6.05, 3.25, 10.56], [0.0, 0.0, 11.77], [1.51, 3.24, 11.85], [1.51, 5.2, 11.81], [1.51, 1.29, 11.81], [0.0, 3.24, 13.11], [0.0, 0.0, 13.79], [0.0, 3.24, 15.07], [1.51, 0.0, 15.07], [1.51, 1.96, 15.07], [1.51, 4.52, 15.07], [0.0, 0.0, 16.35], [0.0, 3.24, 17.03], [0.0, 0.0, 18.31], [1.51, 3.24, 18.31], [1.51, 5.21, 18.31], [1.51, 1.28, 18.31], [0.0, 3.24, 19.59], [0.0, 0.0, 20.28], [-0.0, 3.24, 21.59], [1.51, 6.49, 21.54], [1.51, 1.96, 21.56], [1.51, 4.53, 21.56], [6.05, 6.49, 22.84], [-0.0, 3.24, 23.55], [-0.0, 0.01, 24.76], [1.51, 3.24, 24.95], [1.5, 5.26, 24.95], [1.52, 1.23, 24.91], [6.05, 3.21, 26.09], [3.02, 0.01, 7.24], [3.03, 3.24, 8.65], [4.54, 0.0, 8.4], [4.54, 2.02, 8.44], [4.54, 4.47, 8.43], [3.02, 6.48, 9.8], [3.03, 3.25, 10.56], [3.03, 0.0, 11.77], [4.54, 3.24, 11.85], [4.54, 5.2, 11.81], [4.54, 1.29, 11.81], [3.03, 3.24, 13.11], [3.03, 0.0, 13.79], [3.03, 3.24, 15.07], [4.54, 0.0, 15.07], [4.54, 1.96, 15.07], [4.54, 4.52, 15.07], [3.03, 0.0, 16.35], [3.03, 3.24, 17.03], [3.03, 0.0, 18.31], [4.54, 3.24, 18.31], [4.54, 5.21, 18.31], [4.54, 1.28, 18.31], [3.03, 3.24, 19.59], [3.03, 0.0, 20.28], [3.03, 3.24, 21.59], [4.54, 6.48, 21.54], [4.54, 1.96, 21.56], [4.54, 4.53, 21.56], [3.03, 6.48, 22.84], [3.02, 3.25, 23.55], [3.03, 6.48, 24.76], [4.54, 3.24, 24.95], [4.55, 5.25, 24.92], [4.53, 1.23, 24.94], [3.02, 3.26, 26.09], [3.69, 4.02, 48.75], [2.66, 2.39, 47.32], [4.66, 2.4, 45.9], [3.6, 4.03, 42.97], [2.57, 2.41, 41.54], [4.56, 2.41, 40.12], [3.6, 4.03, 37.17], [2.57, 2.41, 35.74], [4.56, 2.41, 34.32], [3.51, 4.04, 31.39], [2.48, 2.4, 29.96], [4.46, 2.4, 28.56], [3.69, 0.78, 48.75], [2.66, 5.64, 47.32], [4.66, 5.65, 45.9], [3.6, 0.79, 42.97], [2.57, 5.65, 41.54], [4.56, 5.65, 40.12], [3.6, 0.79, 37.17], [2.57, 5.65, 35.74], [4.56, 5.65, 34.32], [3.5, 0.79, 31.39], [2.47, 5.63, 29.97], [4.47, 5.64, 28.52], [0.66, 5.64, 48.75], [5.68, 4.02, 47.32], [1.63, 4.02, 45.9], [0.57, 5.65, 42.97], [5.59, 4.03, 41.54], [1.54, 4.03, 40.12], [0.57, 5.65, 37.17], [5.59, 4.03, 35.74], [1.54, 4.03, 34.32], [0.48, 5.65, 31.39], [5.51, 4.04, 29.96], [1.44, 4.04, 28.56], [0.66, 2.4, 48.75], [5.68, 0.77, 47.32], [1.63, 0.78, 45.9], [0.57, 2.41, 42.97], [5.59, 0.78, 41.54], [1.54, 0.79, 40.12], [0.57, 2.41, 37.17], [5.59, 0.78, 35.74], [1.54, 0.79, 34.32], [0.48, 2.4, 31.38], [5.49, 0.8, 29.97], [1.44, 0.79, 28.52]], "largest_force_eV_per_A": 0.045}, "run_times": ["structure search with the learned potential PET-MAD and D3 (120 atoms): 155 s on 16 vCPUs (AMD EPYC).", "r²SCAN+rVV10 potentials and edges of a bulk crystal in our DFT code, 2 runs (3 to 6 atoms): 3 to 9 s each on 16 vCPUs (AMD EPYC, Intel Xeon).", "HSE06 band edges of a bulk crystal in our DFT code, 2 runs (3 to 6 atoms): 5 to 12 s each on 16 vCPUs (Intel Xeon).", "r²SCAN+rVV10 relaxation of a slab in our DFT code, 3 runs (48 to 120 atoms): 44 to 193 s each on 16 vCPUs (AMD EPYC, Intel Xeon).", "r²SCAN+rVV10 single point of a slab in our DFT code, 3 runs (48 to 120 atoms): 9 to 88 s each on 16 vCPUs (AMD EPYC)."]}